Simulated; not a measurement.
{"material": "P4₂/mnm Bi₂MgO₆(110) on F-43m GaAs(110)", "family": "junctions of semiconductors and insulators", "design": {"substrate": "GaAs", "film": "Bi2MgO6", "fit": 1}, "method": "One abrupt interface between two stoichiometric slabs in vacuum, at 0 K, with the film strained to the substrate. Indices are on the axes of each space group's standard setting. Each crystal was relaxed beforehand in r²SCAN+rVV10 in VASP. The learned potential PET-MAD ranked its faces and endings, and with D3 chose the arrangement, and but for magnetic metals and some other magnets set the film's thinning and inner displacements and each slab's far face, which DFT holds as they are. r²SCAN+rVV10 in our DFT code (PAW, 480 eV, dipole correction) relaxed up to 6 Å on each side of the interface, and the same atoms of each slab alone, for up to three pairs of endings. The values are those of the pair with the highest work of separation less the cost of its two cuts, which is the potential's less what the bare slabs gain in DFT. Band edges are those of the unstrained bulk crystals in HSE06, plus any spin–orbit shift from r²SCAN in VASP, lined up by the atoms' potentials in each slab's middle, and followed to the interface along any field there.", "check_against_measurements": {"summary": "The valence offsets were compared with published measurements on 103 pairs, whatever face was measured, and the conduction offsets on 40, many of them derived from measured gaps. They were 0.91 and 0.93 eV off (root mean square). Half of the valence offsets were within 0.38 eV, but 19 missed by over 1 eV, and the worst by 3.9 eV. Sorted afterwards, those with a face that is said to be made neutral by a partly filled plane, or with a warning of a field, did no better than predicting no change, and those with a gap of over 6 eV were about 1.2 eV off. The work and the dipole are unchecked. About a fifth of the library was added after this comparison: most of its magnets, ordered alloys and semimetals, every crystal of over 24 atoms, and those with Pr, Nd or a noble gas.", "properties": {"valence offset": {"bar": "missed, with a mean error in a change of 0.92 eV, against a bar of 0.35 and 1.76 for predicting no change", "least_change_taken_as_resolved": "0.95 eV"}, "conduction offset": {"bar": "missed, with a mean error in a change of 0.70 eV, against a bar of 0.35 and 1.42 for predicting no change", "least_change_taken_as_resolved": "0.95 eV"}}}, "known_limit": "Our DFT code often warns that a k-mesh, which is shifted off Γ, lacks the crystal's symmetry. For 107 bulk crystals with that warning, the HSE06 gaps were within 0.1 eV of VASP's. Its effect on the slabs is untested.", "warnings": ["Spin–orbit coupling may close or invert Bi₂MgO₆'s gap, which these edges don't allow for, so they may be out by a few tenths of an eV.", "Nothing tests how far the two crystals would react in time, or whether this interface could be grown. Other faces, endings or oxygen contents can give very different values."], "caution": "Some of these results are doubtful; see the notes after them.", "substrate": {"formula": "GaAs", "space_group": "F-43m", "lattice_lengths_A": [5.65, 5.65, 5.65], "face": "(110)", "cells_in_the_ending": 1, "outer_planes_before_relaxing": "GaAs, GaAs at 2.0 Å", "on_the_relaxed_bare_face": "each element's outermost atom lies at a depth of 0.0 Å for As and 0.7 Å for Ga", "hse06_gap_eV": 1.31, "r2scan_rvv10_gap_without_spin_orbit_coupling_eV": 1.02, "spin_orbit_coupling_included": true, "bare_ionisation_energy_eV": 5.17, "bare_electron_affinity_eV": 3.86}, "film": {"formula": "Bi2MgO6", "space_group": "P4_2/mnm", "lattice_lengths_A": [4.826, 4.826, 9.764], "face": "(110)", "cells_in_the_ending": 1, "outer_planes_before_relaxing": "O₃, Bi₄Mg₂O₆ at 1.4 Å, O₃ at 2.7 Å", "on_the_relaxed_bare_face": "each element's outermost atom lies at a depth of 0.0 Å for O, 1.3 Å for Bi and 1.3 Å for Mg", "note": "The lattice lengths are the unstrained crystal's, and the bare levels the strained film's.", "hse06_gap_eV": 1.07, "r2scan_rvv10_gap_without_spin_orbit_coupling_eV": 0.1, "spin_orbit_coupling_included": true, "bare_ionisation_energy_eV": 8.83, "bare_electron_affinity_eV": 7.76}, "fit": "1 cell of Bi₂MgO₆(110) on 3 of GaAs(110), with [1-10] along [1-1-2], in 67.7 Å² and 198 atoms; the film is strained by +1.4% and +0.2% in the plane and +0.1% along its normal", "values": {"valence_offset_eV": -1.47, "conduction_offset_eV": -1.7, "work_of_separation_J_per_m2": 1.96, "shortest_distance_across_A": 1.78, "interface_dipole_eV": 2.2, "alignment": "a broken gap (type III), with the lower conduction edge in Bi₂MgO₆ and the higher valence edge in GaAs"}, "standard_errors": {"valence_offset_eV": 0.2, "conduction_offset_eV": 0.2, "interface_dipole_eV": 0.2}, "definitions": {"valence_offset_eV": "The film's valence edge less the substrate's.", "conduction_offset_eV": "The film's conduction edge less the substrate's.", "work_of_separation_J_per_m2": "The energy to part the interface into two relaxed slabs, with the film still strained.", "shortest_distance_across_A": "The shortest distance between an atom of the substrate and one of the film.", "interface_dipole_eV": "How far joining raises the film's levels against the substrate's, from where a common vacuum level puts them.", "standard_errors": "Rough allowances for tied endings, a field in a slab, charge in r²SCAN's bands or a semimetal's gap on the k-mesh. They aren't statistical, and leave out the method's own error."}, "search": ["the learned potential PET-MAD, with D3's dispersion, relaxed 32 placings, and has a work of separation of 1.96 J/m² for this one", "GaAs ends, before relaxing and in one cell of its face, in GaAs, GaAs at 2.0 Å", "Bi₂MgO₆ ends, before relaxing and in one cell of its face, in O₃, Bi₄Mg₂O₆ at 1.4 Å, O₃ at 2.7 Å"], "other_endings": [], "bonding": "shortest distance across 1.78 Å (O–As, the film's atom first); contacts within 1.17 times their covalent radii and 0.7 Å of both atoms' shortest: O–As 3.0 per nm² at 1.78–1.81 Å, O–Ga 4.4 per nm² at 1.84–1.88 Å, Mg–As 1.5 per nm² at 2.88 Å", "structure": {"cell_A": [[3.995, 5.65, 0.0], [-7.99, 5.65, 0.0], [0.0, 0.0, 60.48]], "symbols": "Ga As Ga As Ga As Ga As Ga As Ga As Ga As Ga As Ga As Ga As Ga As Ga As Ga As Ga As Ga As Ga As Ga As Ga As Ga As Ga As Ga As Ga As Ga As Ga As Ga As Ga As Ga As Ga As Ga As Ga As Ga As Ga As Ga As Ga As Ga As Ga As O O O Bi Bi Bi Bi Mg Mg O O O O O O O O O O O O Bi Bi Bi Bi Mg Mg O O O O O O O O O O O O Bi Bi Bi Bi Mg Mg O O O O O O O O O O O O Bi Bi Bi Bi Mg Mg O O O O O O O O O O O O Bi Bi Bi Bi Mg Mg O O O O O O O O O O O O Bi Bi Bi Bi Mg Mg O O O O O O O O O O O O Bi Bi Bi Bi Mg Mg O O O O O O O O O", "substrate_atoms": 72, "positions_from_the_learned_potential_A": [[-2.0, 8.07, 7.45], [-4.0, 6.88, 6.78], [-4.0, 5.66, 8.93], [-6.0, 4.25, 9.03], [-2.0, 8.46, 11.03], [-4.0, 7.04, 11.0], [-3.99, 5.65, 13.01], [-5.99, 4.24, 13.01], [-2.0, 8.47, 15.01], [-3.99, 7.06, 15.01], [-3.99, 5.65, 17.0], [-5.99, 4.24, 17.0], [-2.0, 8.47, 19.0], [-3.99, 7.06, 19.0], [-3.99, 5.65, 21.0], [-5.99, 4.24, 21.0], [-2.0, 8.47, 23.0], [-3.99, 7.06, 23.0], [-4.0, 5.62, 24.96], [-2.02, 9.89, 24.99], [-1.99, 8.34, 26.89], [-4.06, 7.06, 26.96], [-3.92, 5.32, 28.59], [-2.04, 9.8, 28.83], [-6.0, 8.07, 7.45], [-0.01, 1.23, 6.78], [-0.0, 0.01, 8.93], [1.99, 4.25, 9.03], [-5.99, 8.46, 11.03], [-0.0, 1.39, 11.0], [-7.99, 5.65, 13.01], [2.0, 4.24, 13.01], [2.0, 2.82, 15.01], [0.0, 1.41, 15.01], [0.0, 0.0, 17.0], [2.0, 4.24, 17.0], [2.0, 2.82, 19.0], [0.0, 1.41, 19.0], [-7.99, 5.65, 21.0], [2.0, 4.24, 21.0], [2.0, 2.82, 23.0], [0.0, 1.41, 23.0], [-0.01, 0.02, 25.04], [2.0, 4.24, 24.99], [1.98, 2.88, 27.01], [-0.03, 1.45, 27.09], [-7.71, 5.87, 29.2], [1.53, 3.94, 29.15], [-2.0, 2.42, 7.45], [-0.01, 6.88, 6.78], [-0.0, 5.66, 8.93], [-2.0, 4.25, 9.03], [-2.0, 2.81, 11.03], [-0.0, 7.04, 11.0], [0.0, 5.65, 13.01], [-2.0, 4.24, 13.01], [-2.0, 2.82, 15.01], [0.0, 7.06, 15.01], [0.0, 5.65, 17.0], [-2.0, 4.24, 17.0], [-2.0, 2.82, 19.0], [0.0, 7.06, 19.0], [0.0, 5.65, 21.0], [-2.0, 4.24, 21.0], [-2.0, 2.82, 23.0], [0.0, 7.06, 23.0], [0.01, 5.65, 24.97], [-1.98, 4.23, 24.98], [-2.0, 2.91, 27.05], [0.05, 7.07, 26.91], [-0.18, 5.75, 28.93], [-1.98, 4.16, 29.11], [0.3, 6.99, 53.7], [2.95, 5.12, 53.6], [-2.36, 8.86, 53.6], [0.93, 2.3, 52.18], [-4.34, 6.03, 52.18], [-1.05, 7.94, 52.42], [1.64, 6.04, 52.42], [-1.7, 4.16, 52.16], [-3.7, 9.81, 52.43], [-6.46, 5.91, 52.52], [-4.94, 8.06, 52.54], [-3.75, 4.05, 52.43], [0.35, 4.27, 52.43], [-2.28, 6.13, 52.43], [-1.13, 2.19, 52.42], [-2.36, 8.86, 50.98], [2.95, 5.11, 50.98], [0.3, 6.99, 51.03], [-1.7, 4.17, 50.18], [1.0, 2.27, 50.15], [-4.39, 6.07, 50.15], [2.96, 5.11, 48.88], [-2.36, 8.88, 48.88], [-3.03, 5.11, 48.82], [-0.37, 3.23, 48.82], [0.3, 6.99, 48.91], [-5.7, 6.99, 48.81], [-4.48, 8.7, 48.85], [-6.91, 5.28, 48.85], [-1.8, 6.82, 48.88], [-1.6, 1.52, 48.88], [-4.23, 3.38, 48.88], [0.84, 4.96, 48.87], [-4.38, 6.04, 47.56], [0.99, 2.3, 47.55], [-1.7, 4.17, 47.52], [0.3, 7.0, 46.8], [2.98, 5.12, 46.76], [-2.38, 8.87, 46.76], [0.96, 2.29, 45.45], [-4.36, 6.05, 45.45], [-1.04, 7.94, 45.45], [1.63, 6.05, 45.45], [-1.7, 4.17, 45.45], [-3.7, 9.82, 45.45], [-6.48, 5.89, 45.45], [-4.91, 8.1, 45.45], [-3.79, 4.02, 45.45], [0.4, 4.32, 45.45], [-2.26, 6.2, 45.45], [-1.14, 2.14, 45.45], [-2.38, 8.87, 44.14], [2.98, 5.13, 44.14], [0.3, 7.0, 44.1], [-1.7, 4.17, 43.38], [0.99, 2.3, 43.34], [-4.38, 6.04, 43.34], [2.96, 5.11, 42.03], [-2.36, 8.88, 42.03], [-3.03, 5.12, 42.03], [-0.37, 3.22, 42.03], [0.3, 7.0, 42.03], [-5.69, 7.0, 42.03], [-4.48, 8.71, 42.03], [-6.9, 5.27, 42.03], [-1.8, 6.85, 42.03], [-1.6, 1.49, 42.03], [-4.25, 3.38, 42.04], [0.86, 4.96, 42.03], [-4.38, 6.04, 40.72], [0.99, 2.3, 40.72], [-1.7, 4.17, 40.68], [0.3, 7.0, 39.96], [2.98, 5.12, 39.92], [-2.38, 8.87, 39.93], [0.96, 2.29, 38.61], [-4.36, 6.05, 38.62], [-1.04, 7.94, 38.62], [1.63, 6.05, 38.61], [-1.7, 4.17, 38.61], [-3.7, 9.82, 38.61], [-6.48, 5.89, 38.61], [-4.91, 8.1, 38.61], [-3.79, 4.02, 38.62], [0.4, 4.32, 38.61], [-2.26, 6.2, 38.62], [-1.14, 2.14, 38.61], [-2.38, 8.87, 37.3], [2.98, 5.13, 37.3], [0.3, 7.0, 37.27], [-1.7, 4.17, 36.55], [0.99, 2.3, 36.51], [-4.38, 6.04, 36.51], [2.98, 5.11, 35.22], [-2.36, 8.88, 35.22], [-3.05, 5.11, 35.24], [-0.36, 3.22, 35.23], [0.29, 6.99, 35.23], [-5.69, 6.99, 35.2], [-4.47, 8.7, 35.16], [-6.89, 5.28, 35.22], [-1.83, 6.85, 35.12], [-1.59, 1.49, 35.11], [-4.26, 3.37, 35.18], [0.87, 4.95, 35.12], [-4.39, 6.03, 33.84], [0.95, 2.23, 33.83], [-1.71, 4.17, 33.91], [0.25, 7.03, 33.18], [3.11, 5.12, 33.11], [-2.35, 9.01, 33.03], [0.97, 2.55, 31.79], [-4.37, 5.96, 31.77], [-1.03, 7.93, 31.83], [1.73, 6.22, 31.91], [-1.7, 4.25, 31.97], [-3.76, 9.77, 31.8], [-7.06, 6.2, 30.91], [-4.97, 8.18, 31.71], [-3.68, 3.84, 31.73], [0.34, 4.51, 31.81], [-2.26, 6.21, 31.68], [-1.07, 2.38, 31.56], [-2.36, 8.99, 30.37], [2.93, 4.8, 29.93], [0.1, 7.03, 30.24]], "relaxed_positions_A": [[-2.0, 8.07, 7.45], [-4.0, 6.88, 6.78], [-4.0, 5.66, 8.93], [-6.0, 4.25, 9.03], [-2.0, 8.46, 11.03], [-4.0, 7.04, 11.0], [-3.99, 5.65, 13.01], [-5.99, 4.24, 13.01], [-2.0, 8.47, 15.01], [-3.99, 7.06, 15.01], [-3.99, 5.65, 17.0], [-5.99, 4.24, 17.0], [-2.0, 8.47, 19.0], [-3.99, 7.06, 19.0], [-3.99, 5.65, 21.0], [-5.99, 4.24, 21.0], [-2.0, 8.47, 23.0], [-3.99, 7.06, 23.0], [-3.99, 5.62, 24.96], [-2.01, 9.88, 25.0], [-1.97, 8.33, 26.89], [-4.04, 7.05, 26.96], [-3.87, 5.28, 28.59], [-2.03, 9.81, 28.84], [-6.0, 8.07, 7.45], [-0.01, 1.23, 6.78], [-0.0, 0.01, 8.93], [1.99, 4.25, 9.03], [-5.99, 8.46, 11.03], [-0.0, 1.39, 11.0], [-7.99, 5.65, 13.01], [2.0, 4.24, 13.01], [2.0, 2.82, 15.01], [0.0, 1.41, 15.01], [0.0, 0.0, 17.0], [2.0, 4.24, 17.0], [2.0, 2.82, 19.0], [0.0, 1.41, 19.0], [-7.99, 5.65, 21.0], [2.0, 4.24, 21.0], [2.0, 2.82, 23.0], [0.0, 1.41, 23.0], [-0.0, 0.01, 25.04], [2.01, 4.23, 24.99], [1.99, 2.86, 27.02], [-0.02, 1.43, 27.09], [-7.69, 5.89, 29.22], [1.55, 3.95, 29.16], [-2.0, 2.42, 7.45], [-0.01, 6.88, 6.78], [-0.0, 5.66, 8.93], [-2.0, 4.25, 9.03], [-2.0, 2.81, 11.03], [-0.0, 7.04, 11.0], [0.0, 5.65, 13.01], [-2.0, 4.24, 13.01], [-2.0, 2.82, 15.01], [0.0, 7.06, 15.01], [0.0, 5.65, 17.0], [-2.0, 4.24, 17.0], [-2.0, 2.82, 19.0], [0.0, 7.06, 19.0], [0.0, 5.65, 21.0], [-2.0, 4.24, 21.0], [-2.0, 2.82, 23.0], [0.0, 7.06, 23.0], [0.02, 5.64, 24.96], [-1.98, 4.23, 24.98], [-1.99, 2.9, 27.02], [0.07, 7.05, 26.91], [-0.19, 5.74, 28.94], [-1.94, 4.1, 29.11], [0.29, 7.03, 53.72], [2.94, 5.16, 53.62], [-2.37, 8.9, 53.62], [0.92, 2.34, 52.2], [-4.35, 6.07, 52.2], [-1.06, 7.98, 52.44], [1.63, 6.08, 52.44], [-1.71, 4.21, 52.18], [-3.71, 9.85, 52.45], [-6.47, 5.95, 52.53], [-4.95, 8.1, 52.56], [-3.76, 4.09, 52.44], [0.34, 4.32, 52.45], [-2.29, 6.18, 52.45], [-1.14, 2.23, 52.43], [-2.37, 8.91, 51.0], [2.94, 5.15, 51.0], [0.29, 7.03, 51.05], [-1.71, 4.21, 50.2], [0.99, 2.31, 50.17], [-4.4, 6.12, 50.17], [2.95, 5.15, 48.9], [-2.37, 8.92, 48.9], [-3.04, 5.15, 48.84], [-0.38, 3.27, 48.84], [0.29, 7.04, 48.93], [-5.71, 7.04, 48.83], [-4.49, 8.75, 48.87], [-6.92, 5.32, 48.87], [-1.81, 6.86, 48.9], [-1.61, 1.56, 48.9], [-4.24, 3.42, 48.9], [0.83, 5.0, 48.89], [-4.39, 6.08, 47.57], [0.98, 2.35, 47.57], [-1.71, 4.21, 47.54], [0.29, 7.04, 46.82], [2.97, 5.17, 46.78], [-2.39, 8.91, 46.78], [0.95, 2.33, 45.47], [-4.37, 6.09, 45.47], [-1.05, 7.98, 45.47], [1.62, 6.09, 45.47], [-1.71, 4.22, 45.47], [-3.71, 9.86, 45.47], [-6.49, 5.93, 45.47], [-4.92, 8.14, 45.47], [-3.8, 4.07, 45.47], [0.39, 4.36, 45.47], [-2.27, 6.25, 45.47], [-1.15, 2.18, 45.47], [-2.39, 8.91, 44.16], [2.97, 5.17, 44.16], [0.29, 7.04, 44.12], [-1.71, 4.21, 43.4], [0.98, 2.34, 43.36], [-4.39, 6.09, 43.36], [2.95, 5.16, 42.05], [-2.37, 8.92, 42.05], [-3.04, 5.16, 42.05], [-0.38, 3.27, 42.05], [0.29, 7.04, 42.05], [-5.7, 7.04, 42.05], [-4.49, 8.76, 42.05], [-6.92, 5.32, 42.05], [-1.81, 6.89, 42.05], [-1.61, 1.53, 42.05], [-4.26, 3.42, 42.05], [0.85, 5.01, 42.05], [-4.39, 6.08, 40.74], [0.98, 2.35, 40.74], [-1.71, 4.21, 40.7], [0.29, 7.04, 39.98], [2.97, 5.17, 39.94], [-2.39, 8.91, 39.95], [0.95, 2.33, 38.63], [-4.37, 6.09, 38.63], [-1.05, 7.98, 38.63], [1.62, 6.09, 38.63], [-1.71, 4.22, 38.63], [-3.71, 9.86, 38.63], [-6.49, 5.93, 38.63], [-4.92, 8.14, 38.63], [-3.8, 4.07, 38.64], [0.39, 4.36, 38.63], [-2.27, 6.25, 38.64], [-1.15, 2.18, 38.63], [-2.39, 8.91, 37.32], [2.97, 5.17, 37.32], [0.29, 7.04, 37.29], [-1.71, 4.21, 36.57], [0.98, 2.34, 36.53], [-4.39, 6.09, 36.53], [2.97, 5.15, 35.22], [-2.37, 8.93, 35.22], [-3.06, 5.15, 35.25], [-0.37, 3.26, 35.23], [0.28, 7.03, 35.21], [-5.7, 7.04, 35.21], [-4.47, 8.74, 35.21], [-6.89, 5.32, 35.25], [-1.84, 6.89, 35.15], [-1.61, 1.55, 35.18], [-4.27, 3.41, 35.22], [0.85, 5.0, 35.19], [-4.41, 6.06, 33.89], [0.95, 2.3, 33.85], [-1.73, 4.22, 33.93], [0.26, 7.08, 33.16], [3.07, 5.18, 33.13], [-2.36, 9.05, 33.05], [0.94, 2.62, 31.78], [-4.41, 6.0, 31.8], [-1.05, 7.96, 31.83], [1.72, 6.26, 31.84], [-1.72, 4.3, 31.98], [-3.79, 9.81, 31.81], [-7.08, 6.24, 30.94], [-4.99, 8.21, 31.79], [-3.71, 3.89, 31.72], [0.3, 4.57, 31.88], [-2.31, 6.26, 31.7], [-1.08, 2.44, 31.67], [-2.37, 9.02, 30.39], [2.98, 4.75, 29.93], [0.02, 7.07, 30.21]], "largest_force_eV_per_A": 0.086}, "notes_on_the_results": {"warnings": ["The slab of Bi₂MgO₆ carries a field, by which its levels are put 0.14 eV lower at the interface than in its middle. The values are less sure for that.", "In r²SCAN's narrower gaps the two crystals' bands overlap, so charge that passes between them may make the offsets too small.", "The crystals have begun to react or mix, and the values include that. These atoms have lost at least half of their shortest bonds to their own crystal, and are bonded to the other: 1 O of Bi₂MgO₆ (from Bi to As)."]}, "run_times": ["structure search with the learned potential PET-MAD and D3 (198 atoms): 464 s on 16 vCPUs (AMD EPYC).", "r²SCAN+rVV10 potentials and edges of a bulk crystal in our DFT code, 2 runs (2 to 18 atoms): 6 to 9 s each on 16 vCPUs (AMD EPYC, Intel Xeon).", "HSE06 band edges of a bulk crystal in our DFT code, 2 runs (2 to 18 atoms): 11 to 12 s each on 16 vCPUs (AMD EPYC, Intel Xeon).", "r²SCAN+rVV10 relaxation of a slab in our DFT code, 3 runs (72 to 198 atoms): 28 to 748 s each on 16 vCPUs (AMD EPYC).", "r²SCAN+rVV10 single point of a slab in our DFT code, 3 runs (72 to 198 atoms): 51 to 365 s each on 16 vCPUs (AMD EPYC)."]}